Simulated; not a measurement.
{"formula": "BaY2Si2S8", "space_group": "Cc", "property": "orbital make-up of the electronic states", "method": {"name": "r²SCAN, with Löwdin's projections of the states", "program": "our DFT code", "known_error": "In our tests on 61 crystals, our DFT code and VASP agreed within 0.05 eV on a centre and 1 point on a share nine times in ten, but another choice of orbitals often changes a share by 10 to 60% of itself, and typically moves a centre by 0.1 eV, or by 0.3 for an early metal's d and 0.7 for a metal's p."}, "notes": ["Our DFT code projects the states on free atoms' orbitals, made orthogonal by Löwdin's method, and our own script averages over energy, so counts and shares are approximate.", "A shell's centre is the mean energy of the middle 80% of its filled states, over all its element's atoms, and its marks are the means around their 10% and 90% points. Its count includes its share of the bonds, so a formally empty shell has one too.", "Energies are from the valence-band top, and states are counted down to −17 eV. A shell may have gaps between its marks, so its centre is a mean and needn't be a level. Weight in a distant band can pull a mark far out, and the centre too.", "The shares of the highest filled and the lowest empty state are means over any states that are degenerate with them. Those within 0.3 eV can differ, since a flatter band nearby can outweigh that state.", "The rest of the states lies in shells that aren't named, such as most elements' outer s, or in no orbital, as between the atoms. Most metals' empty p shells aren't projected on, so their neighbours' counts and shares take in part of that weight.", "The empty d shell of Ba is projected on for the shares, and not for the counts.", "The d shells of Ba and Y are wide enough to take in part of the neighbours' states, so their weight in the filled states can be too high.", "These states are calculated without spin–orbit coupling, which would split Ba 5p.", "The remaining notes are on the crystal's structure and ground state.", "The gap in r²SCAN is typically 20 to 30% too narrow, by our tests."], "structure": {"cell": {"a": 15.28, "b": 9.248, "c": 10.236, "beta": 120.89}, "sites": [["Ba", "4a", 0, 0.0611, 0], ["Y", "4a", 0.1656, 0.4027, 0.4944], ["Y", "4a", 0.321, 0.0757, 0.0079], ["Si", "4a", 0.24, 0.2702, 0.2274], ["Si", "4a", 0.4, 0.2215, 0.7646], ["S", "4a", 0.1629, 0.2649, 0.9842], ["S", "4a", 0.1791, 0.1464, 0.342], ["S", "4a", 0.2259, 0.4844, 0.2871], ["S", "4a", 0.2505, 0.1486, 0.6996], ["S", "4a", 0.3812, 0.4279, 0.6666], ["S", "4a", 0.3836, 0.1833, 0.2945], ["S", "4a", 0.483, 0.0939, 0.6949], ["S", "4a", 0.4879, 0.2147, 0.0075]], "relaxed_in": "r²SCAN", "starting_structure": "a guess, made by putting other elements into another crystal's structure, and relaxing or resizing it with learned potentials"}, "values": {"filled_shells": {"Ba 5p": {"electrons_per_atom": 6.0, "centre_eV": -11.86, "lower_mark_eV": -12.7, "upper_mark_eV": -11.2}, "Y 4d": {"electrons_per_atom": 1.6, "centre_eV": null, "lower_mark_eV": null, "upper_mark_eV": -0.8}, "Si 3p": {"electrons_per_atom": 2.2, "centre_eV": null, "lower_mark_eV": null, "upper_mark_eV": -2.8}, "S 3p": {"electrons_per_atom": 4.8, "centre_eV": -2.1, "lower_mark_eV": -4.6, "upper_mark_eV": -0.5}}, "shares_within_0.3_eV_of_the_valence_band_top_percent": {"S 3p": 91, "Y 4d": 3, "Ba 5d": 2, "Si 3p": 1, "the rest": 3}, "shares_within_0.3_eV_of_the_conduction_band_bottom_percent": {"Y 4d": 68, "S 3p": 7, "Ba 5d": 5, "Si 3p": 3, "the rest": 17}, "shares_of_the_highest_filled_state_percent": {"S 3p": 91, "Y 4d": 4, "Ba 5d": 3, "the rest": 3}, "shares_of_the_lowest_empty_state_percent": {"Y 4d": 65, "Ba 5d": 7, "S 3p": 7, "Si 3p": 4, "the rest": 17}}, "ground_state": {"method": "r²SCAN", "program": "our DFT code", "energy_above_hull_meV_per_atom": 10, "magnetic_order": "none"}, "notes_on_the_results": {"notes": ["Part of Y 4d lies far down, among the s bands, which pull its lower mark down to −11.6 eV, and can pull its centre too, which comes out at −3.19 eV, so neither is given as a value.", "Part of Si 3p lies far down, among the s bands, which pull its lower mark down to −12.4 eV, and can pull its centre too, which comes out at −6.71 eV, so neither is given as a value.", "The highest energy at which Ba 5p holds most of the states is −11.32 eV, with no empty range between that and the next filled states."]}, "run_times": {"this_property": ["Our DFT code, r²SCAN single point with density of states, 2 runs (26 atoms, 4×4×4 k-mesh, 8×8×8 k-mesh for the density of states): 2.8 to 3.6 min each on 16 vCPUs (AMD EPYC).", "Of these, the runs added for the analysis of the shells (methods run: r²SCAN) used 45 vCPU-minutes.", "Of these, the runs added for the analysis of the band edges (methods run: r²SCAN) used 58 vCPU-minutes.", "A calculation may also rest on runs that weren't added for it."]}}